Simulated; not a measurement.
{"property": "local vibrational modes of a defect", "host": "α-quartz SiO₂", "formula": "SiO2", "defect": "C on a site of O paired with an interstitial H", "symbol": "C_O–H_i", "charge": "-1", "space_group_of_the_host": "P3_221", "series": ["Local modes of an interstitial H paired with another defect, in α-quartz SiO₂", "Local modes of C_O–H_i in α-quartz SiO₂, by charge", "Local modes of C_O–H_i(-1) across hosts"], "method": "Every value is calculated by DFT, and not measured, in the plane-wave PAW program VASP 6.6.1, and is in the meta-GGA r²SCAN unless it's under another method's name. The cell has 72 sites, on the lattice of r²SCAN in our DFT code, with one mean-value k-point, a cutoff of 500 eV and the PAW files C_GW_new, H_GW, O_GW_new and Si. Its charge has a uniform background, and its forces no correction for that. Each run began with a rough one in PBEsol, from neutral atoms, whose mismatch in charge can set off a BRMIX warning there. The form and spin that it starts from were the lowest at this charge in HSE06, in a search of many sites, shapes and spins in our DFT code, on an earlier build, in which this charge is stable for some Fermi levels. That leaves out states whose carrier spreads into the host's bands. Such a search misses a lower form in about 4% of cases. r²SCAN relaxed that start, and moved each light atom (H#2 and C#1) by ±0.02 Å along three axes. The other force constants began as the perfect supercell's in r²SCAN, with guessed springs for new bonds. Those that a local mode needs were then calculated, by further moves along it, until at least 95% of it lay along calculated moves. That analysis is by our own code. To compare methods, the screened hybrid HSE06 and the GGAs PBEsol and RPBE were each set to relax the defect in that cell, and to move it there along the highest of those modes, up to three (only the highest of a degenerate set), allowing for a small change in their shape. All keep that one lattice. Each method's own would change its values. A stretch's anharmonic levels solve Schrödinger's equation on r²SCAN's curve along that mode alone. That leaves out its coupling to bends, rotation and the neighbours' own motion, which matters most for H between two atoms or in a strong hydrogen bond. There is no dispersion term, spin–orbit coupling, temperature or zero-point expansion of the lattice.", "lab_check": "For modes of H, r²SCAN passed a check against 43 measured lines, mostly stretches, in Si, Ge, III–V and II–VI compounds and oxides. Taking the anharmonic fundamental where one is given, it was 3.3% off on average and 12% at worst, and its changes between defects in one host were 15% off, with the right sign in all 61 that were over 3%. Ten of those stretches have only a harmonic value, which was 5% too high on average. With the same anharmonic shifts, HSE06 was about 4% off (mostly too high), PBEsol 6% (mostly too low) and RPBE 3%. For modes of heavier atoms, r²SCAN passed a check against 45 measured lines in semiconductors, with none in an oxide. It found no mode for one. Its harmonic values of the rest were 2.0% off on average and 9% at worst, and its changes between defects in one host were 8% off, with the right sign in 269 of the 270 that were over 3%. HSE06 was about 2% off, and PBEsol and RPBE 3 to 4% too low. Over both H and heavier atoms, 45 isotope shifts were 4.6% off. Most of the measured lines were read in abstracts, reviews and tables, and no mode in a gap of the host's bands was among them.", "known_error": "In 95 defects in oxides, nitrides and other crystals with wide gaps, a cell of about twice this size changed local modes by 0.5% on average and 2.6% at most, but for one that relaxed otherwise. A 2×2×2 k-mesh changed those of about 120 defects by 0.2% on average and 3% at most. Harder PAW files at 950 eV changed 115 defects' modes by 0.5% on average and 7% at most. Moving every atom changed three defects' by at most 0.2%. A mode near a band's edge can count as local in one cell and not in another, and one can be missed if it's weakly localised, above all in a gap, or if it lies mostly on a displaced neighbour. Under 1,000 cm⁻¹ HSE06's values, which come from its forces, are now and then rough. ", "definitions": "A local mode here lies outside the perfect crystal's phonon bands (over 1% above their top, or in a gap and 2.5% clear of them), and has at least 30% of its kinetic energy on the light atoms and their neighbours. The defect's other atoms may have modes of their own, which are given apart, and only where they were calculated and lie over 2% above the bands. The point group is that of the atoms within about 3 Å of the defect, to 0.05 Å. Modes that it makes degenerate are given as one, at their mean, since the cell's shape and its k-points can split them, and can lower the point group too. Wavenumbers are harmonic unless they're called anharmonic, and are for each element's commonest isotope. Whether a mode shows in infrared absorption or Raman scattering isn't calculated. A light atom's force constants and own wavenumbers are with every other atom held, along its three principal axes, and aren't lines of a spectrum. Its quartiles are those of the wavenumbers among which its kinetic energy along that axis is shared once all atoms move. Inside the host's bands these are rough, since they rest mostly on the perfect crystal's force constants, and are no sharp lines. A small v is a vacancy.", "structure_in_r²SCAN": {"shape": "One C lies on a 2-fold site of O, with 1 H at 1.08 Å and 2 Si at 1.73 Å. One H lies between the sites, with 1 C at 1.08 Å, 2 Si at 2.35 to 2.37 Å and 3 O at 2.41 to 2.74 Å. Those two atoms are 1.08 Å apart.", "point_group": "C1", "atoms_Å": {"C#1": "0.000 0.000 0.000", "H#2": "0.162 1.067 -0.115", "Si#3": "0.951 -0.686 1.269", "Si#4": "-1.581 -0.448 -0.533"}, "largest_force_left_eV/Å": 0.01}, "electrons_in_r²SCAN": {"net_spin_μB": 0, "least_gap_within_one_spin_at_the_k_point_eV": 3.45, "energies_of_other_net_spins_above_it_unrelaxed_eV": {"2 μB": 4.03}}, "top_of_the_host's_phonon_bands_in_r²SCAN": "1226 cm⁻¹, from the force constants of a perfect cell of 144 sites. Those lack the long-range field of the longest longitudinal optical waves, which may lie higher, or in a gap. Without that field a gap among the optical bands can also close, and a mode in it then isn't listed.", "local_modes": [{"r²SCAN_wavenumber_cm⁻¹": 3188, "degeneracy": 1, "lies": "160% above the host's phonon bands", "motion": "It mainly stretches C#1–H#2.", "shares_of_its_kinetic_energy": {"H#2": 0.93, "C#1": 0.07}, "moves_for_a_longest_of_1": {"C#1": "-0.01 -0.08 0.01", "H#2": "0.16 0.98 -0.12"}, "changes_of_bonds_with_those_moves": {"C#1–H#2": 1.08}, "direction_of_H#2's_move": "83° from the c axis", "isotopes_in_r²SCAN": [{"change": "D in place of H at H#2", "wavenumber_cm⁻¹": 2338, "shift_cm⁻¹": -850.2, "ratio_of_H's_to_D's": 1.364}, {"change": "¹³C in place of ¹²C at C#1", "wavenumber_cm⁻¹": 3180, "shift_cm⁻¹": -8.9}], "anharmonic_in_r²SCAN": {"fundamental_cm⁻¹": 3084, "change_from_the_harmonic_%": -3.3, "first_overtone_cm⁻¹": 6064, "fundamental_with_D_cm⁻¹": 2282, "ratio_of_H's_to_D's": 1.351, "change_in_C#1–H#2_in_Å_and_energy_in_eV": ["-0.271 2.233", "-0.136 0.415", "0.000 0.000", "0.136 0.252", "0.271 0.808", "0.407 1.483"]}, "by_method_cm⁻¹": {"r²SCAN": 3188, "HSE06": 3218, "PBEsol": 3095, "RPBE": 3156}, "methods'_range_as_%_of_their_mean": 3.9}, {"r²SCAN_wavenumber_cm⁻¹": 927, "degeneracy": 1, "lies": "in the gap between the host's phonon bands, from 861 to 1062 cm⁻¹", "motion": "H#2 moves across its bond to C#1: a bend, or wag.", "shares_of_its_kinetic_energy": {"H#2": 0.79, "Si#3": 0.07, "Si#4": 0.07, "C#1": 0.03}, "moves_for_a_longest_of_1": {"C#1": "-0.05 0.00 -0.03", "H#2": "-0.83 0.06 -0.55", "Si#3": "0.01 -0.05 0.03", "Si#4": "0.03 0.04 0.00"}, "direction_of_H#2's_move": "56° from the c axis", "isotopes_in_r²SCAN": [{"change": "D in place of H at H#2", "no_value": "It then mixes with other modes, or no longer counts as local."}, {"change": "¹³C in place of ¹²C at C#1", "wavenumber_cm⁻¹": 926, "shift_cm⁻¹": -1.3}], "by_method_cm⁻¹": {"r²SCAN": 927, "HSE06": 937, "PBEsol": 894, "RPBE": 912}, "methods'_range_as_%_of_their_mean": 4.7}], "light_atoms_in_r²SCAN": [{"atom": "H#2", "neighbours_Å": {"C#1": 1.085}, "principal_axes": [{"axis": "-0.16 -0.98 0.12", "force_constant_eV/Å²": 35.0, "own_wavenumber_cm⁻¹": 3075, "quartiles_cm⁻¹": [3190, 3190, 3190]}, {"axis": "-0.83 0.06 -0.55", "force_constant_eV/Å²": 3.15, "own_wavenumber_cm⁻¹": 923, "quartiles_cm⁻¹": [930, 930, 930]}, {"axis": "-0.53 0.19 0.83", "force_constant_eV/Å²": 0.64, "own_wavenumber_cm⁻¹": 417, "quartiles_cm⁻¹": [340, 400, 470]}], "harmonic_zero_point_energy_saved_by_D_meV": 77}, {"atom": "C#1", "neighbours_Å": {"H#2": 1.085, "Si#4": 1.728, "Si#3": 1.728}, "principal_axes": [{"axis": "0.81 -0.11 0.58", "force_constant_eV/Å²": 52.3, "own_wavenumber_cm⁻¹": 1089, "quartiles_cm⁻¹": [1120, 1230, 1230]}, {"axis": "-0.25 -0.95 0.17", "force_constant_eV/Å²": 46.9, "own_wavenumber_cm⁻¹": 1031, "quartiles_cm⁻¹": [380, 610, 860]}, {"axis": "-0.54 0.28 0.80", "force_constant_eV/Å²": 6.17, "own_wavenumber_cm⁻¹": 374, "quartiles_cm⁻¹": [180, 350, 410]}]}], "bonds_by_method_Å": {"C#1–H#2": {"r²SCAN": 1.085, "HSE06": 1.084, "PBEsol": 1.097, "RPBE": 1.089}}, "host_crystal": {"primitive_cell_Å": ["4.9192 0.0000 0.0000", "-2.4596 4.2602 0.0000", "0.0000 0.0000 5.4160"], "supercell_matrices": {"72 sites": [[-1, -2, -1], [1, 2, -1], [2, 0, -1]]}}, "run_times": ["r²SCAN relaxation, force constants and local modes, in VASP, in the small cell (73 atoms): 3,072 s on 16 vCPUs (AMD EPYC).", "HSE06 relaxation and displacements, in VASP, in the small cell (73 atoms): 1,685 s on 16 vCPUs (AMD EPYC).", "PBEsol relaxation and displacements, in VASP, in the small cell (73 atoms): 357 s on 16 vCPUs (AMD EPYC).", "RPBE relaxation and displacements, in VASP, in the small cell (73 atoms): 365 s on 16 vCPUs (AMD EPYC).", "r²SCAN single point at another spin, in VASP, in the small cell (73 atoms): 174 s on 16 vCPUs (Intel Xeon)."]}